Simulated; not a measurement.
{"series": "Adsorption of the chlorosilanes on Ge(110), with one H on each top Ge atom", "what_changes": "the number of Cl", "about": "These values are gathered from the members' own records, and the series may have further members that aren't given here. A pair of members is compared in the methods that have both. The methods disagree on it if two put it in opposite orders, each by more than any stated margin, and it's otherwise too close to tell if one is within that margin. Signs are counted likewise. A percentage is null where the mean size is within the margin. Agreement between methods doesn't show that they're right.", "quantities": [{"quantity": "adsorption energy, in eV", "methods_and_checks": ["Plane-wave PAW DFT, with one adsorbate in a periodic slab's cell. A learned potential proposed the poses, r²SCAN+rVV10 relaxed the best, and the other functionals took its lowest structure, which they relaxed again on metals and left as it was elsewhere, so another form may be lower in them. Each value is for the lowest structure found in which the adsorbate stays whole, counted from the clean slab and the free adsorbate, and is negative for binding. A member that reacted in every start, or in effect in its lowest structure, is missing. Reactions weren't searched for and no barrier was calculated, so a member with no remark on a lower product may be only metastable too. Members can also differ in their cell, as each one's coverage shows, and unlike surfaces in their slab's thickness and in how fully they're ended."], "members": [{"member": "SiH4", "note": "0.7 per nm²; no bond to the surface; its class is unchecked against measurements", "r²SCAN+rVV10": -0.15, "rev-vdW-DF2": -0.15, "RPBE-D3": -0.15, "HSE06-D3": -0.22, "ωB97M-V": -0.19}, {"member": "SiH2Cl2", "note": "0.7 per nm²; no bond to the surface; its class is unchecked against measurements", "r²SCAN+rVV10": -0.27, "rev-vdW-DF2": -0.25, "RPBE-D3": -0.27, "HSE06-D3": -0.37, "ωB97M-V": -0.33}, {"member": "SiCl4", "note": "0.7 per nm²; no bond to the surface; its class is unchecked against measurements", "r²SCAN+rVV10": -0.3, "rev-vdW-DF2": -0.28, "RPBE-D3": -0.31, "HSE06-D3": -0.43, "ωB97M-V": -0.36}], "agreement": {"margin": 0.05, "all methods": {"on_each_member's_sign": {"agree": 3, "disagree": 0}, "on_each_pair's_order": {"agree": 2, "disagree": 0, "too_close_to_tell": 1}}, "rev-vdW-DF2 against r²SCAN+rVV10": {"on_each_member's_sign": {"agree": 3, "disagree": 0}, "on_each_pair's_order": {"agree": 2, "disagree": 0, "too_close_to_tell": 1}, "mean_difference": 0.0133, "mean_absolute_difference_as_percent_of_the_mean_size": 5.6, "mean_absolute_difference_in_changes_between_members_as_percent_of_their_mean_size": 13.3}, "RPBE-D3 against r²SCAN+rVV10": {"on_each_member's_sign": {"agree": 3, "disagree": 0}, "on_each_pair's_order": {"agree": 2, "disagree": 0, "too_close_to_tell": 1}, "mean_difference": -0.00333, "mean_absolute_difference_as_percent_of_the_mean_size": 1.4, "mean_absolute_difference_in_changes_between_members_as_percent_of_their_mean_size": 6.7}, "HSE06-D3 against r²SCAN+rVV10": {"on_each_member's_sign": {"agree": 3, "disagree": 0}, "on_each_pair's_order": {"agree": 2, "disagree": 0, "too_close_to_tell": 1}, "mean_difference": -0.1, "mean_absolute_difference_as_percent_of_the_mean_size": 41.7, "mean_absolute_difference_in_changes_between_members_as_percent_of_their_mean_size": 40.0}, "ωB97M-V against r²SCAN+rVV10": {"on_each_member's_sign": {"agree": 3, "disagree": 0}, "on_each_pair's_order": {"agree": 2, "disagree": 0, "too_close_to_tell": 1}, "mean_difference": -0.0533, "mean_absolute_difference_as_percent_of_the_mean_size": 22.2, "mean_absolute_difference_in_changes_between_members_as_percent_of_their_mean_size": 13.3}}}]}